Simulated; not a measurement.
{"material": "amorphous Al₅₆Y₂₅Sc₁₀Si₉ oxide", "family": "silicate, aluminate and oxynitride glasses", "design": {"Al": 56, "Mg": 0, "Sr": 0, "La": 0, "Y": 25, "Sc": 10, "Ta": 0, "Ti": 0, "nitrogen": 0}, "nominal_atomic_percent": {"Al": 22.0, "Y": 9.82, "Sc": 3.93, "Si": 3.54, "O": 60.71}, "method": "One small cell of this glass, which a learned potential quenched from the melt. r²SCAN in the DFT code relaxed the atoms without spin, in a cell whose volume the potential had set, and HSE06 was run on the result. A gap lies between a cell's highest filled and lowest empty levels at Γ, so tail and defect states count. The formation energy is from the elements' crystals and O₂ and N₂ molecules, with no correction. The quench is many orders of magnitude faster than any real melt's, and the glass has no hydrogen or pores, so a deposited film may be denser or lighter. This composition may crystallise or unmix when it is really melted.", "check_against_measurements": "None of these values has been checked against measurements.", "atoms_in_the_cell": {"Al": 17, "O": 48, "Sc": 3, "Si": 3, "Y": 8}, "shows_crystalline_order": false, "formation_energy_ev_per_atom": -3.353, "r2scan_gap_ev": 4.42, "hse06_gap_ev": 5.466, "relaxation": {"converged": true, "steps": 5, "energy_change_ev": -0.059, "largest_force_left_ev_per_angstrom": 0.05}, "structure_from_the_learned_potential": {"cubic_cell_side_angstrom": 9.967, "positions_angstrom": {"Al": [[1.466, 7.702, 8.008], [4.636, 7.399, 3.328], [4.782, 4.173, 3.421], [3.896, 4.3, 0.403], [0.082, 6.371, 3.574], [1.157, 5.856, 0.25], [2.272, 1.754, 0.059], [3.618, 5.974, 7.728], [4.778, 0.084, 9.562], [9.898, 0.72, 7.71], [9.717, 1.025, 2.247], [7.944, 0.073, 0.108], [8.332, 4.229, 3.465], [5.599, 6.973, 0.092], [1.679, 3.815, 2.475], [6.442, 5.215, 8.17], [2.828, 5.112, 4.969]], "O": [[4.917, 2.694, 5.89], [8.418, 8.618, 1.046], [4.51, 0.62, 7.922], [0.449, 6.814, 1.766], [9.168, 0.795, 5.949], [1.525, 2.232, 1.622], [3.445, 0.541, 0.68], [2.355, 4.873, 1.195], [3.07, 7.58, 6.915], [8.78, 3.1, 4.882], [0.788, 9.58, 1.745], [1.36, 1.376, 8.612], [0.966, 9.217, 7.169], [6.747, 3.57, 8.776], [3.234, 8.466, 3.495], [6.461, 4.081, 4.025], [7.972, 3.672, 1.803], [5.304, 6.066, 6.984], [7.365, 7.889, 6.508], [1.114, 2.689, 6.041], [0.719, 1.315, 3.797], [4.874, 3.712, 1.729], [6.224, 0.51, 5.613], [2.294, 6.345, 8.924], [0.004, 4.761, 9.398], [1.534, 6.209, 4.645], [2.833, 4.7, 6.694], [4.723, 5.498, 9.311], [2.964, 3.759, 3.764], [9.831, 8.141, 4.099], [7.14, 6.518, 9.202], [0.146, 6.707, 7.215], [0.458, 7.858, 9.554], [5.097, 8.361, 9.119], [4.881, 1.502, 3.438], [3.441, 0.536, 5.339], [8.883, 1.459, 0.69], [4.357, 5.78, 4.19], [5.93, 7.891, 4.434], [5.188, 7.028, 1.741], [8.356, 5.928, 4.064], [7.665, 4.901, 6.782], [6.289, 0.603, 0.382], [9.031, 2.499, 7.898], [3.289, 3.035, 9.324], [8.135, 0.783, 3.089], [0.21, 4.517, 3.077], [8.514, 9.734, 8.455]], "Sc": [[8.551, 3.356, 9.782], [6.66, 6.045, 5.283], [8.525, 7.659, 8.084]], "Si": [[0.031, 8.281, 1.119], [9.96, 1.97, 5.109], [4.882, 1.281, 5.061]], "Y": [[7.92, 9.112, 4.609], [5.179, 8.653, 6.824], [7.182, 2.604, 6.651], [1.723, 8.41, 5.207], [6.55, 2.054, 2.061], [0.057, 4.527, 7.113], [3.061, 2.243, 7.185], [2.844, 0.534, 2.833]]}}, "structure_relaxed_by_dft": {"cubic_cell_side_angstrom": 9.967, "positions_angstrom": {"Al": [[1.462, 7.679, 8.014], [4.64, 7.397, 3.315], [4.783, 4.193, 3.399], [3.888, 4.317, 0.397], [0.073, 6.38, 3.586], [1.143, 5.869, 0.249], [2.276, 1.765, 0.056], [3.628, 5.979, 7.726], [4.786, 0.086, 9.565], [9.906, 0.714, 7.723], [9.716, 1.049, 2.235], [7.94, 0.082, 0.103], [8.326, 4.236, 3.467], [5.62, 6.963, 0.086], [1.681, 3.821, 2.472], [6.439, 5.21, 8.16], [2.834, 5.116, 4.973]], "O": [[4.905, 2.682, 5.881], [8.408, 8.618, 1.022], [4.523, 0.628, 7.93], [0.426, 6.82, 1.78], [9.192, 0.796, 5.948], [1.504, 2.249, 1.6], [3.457, 0.56, 0.689], [2.35, 4.887, 1.198], [3.062, 7.57, 6.914], [8.79, 3.111, 4.894], [0.768, 9.585, 1.742], [1.384, 1.362, 8.611], [0.948, 9.197, 7.193], [6.739, 3.558, 8.773], [3.235, 8.463, 3.476], [6.458, 4.086, 3.995], [7.987, 3.662, 1.813], [5.31, 6.068, 6.973], [7.372, 7.89, 6.508], [1.125, 2.689, 6.044], [0.718, 1.349, 3.791], [4.869, 3.719, 1.716], [6.218, 0.508, 5.607], [2.296, 6.33, 8.921], [9.961, 4.762, 9.401], [1.527, 6.204, 4.66], [2.851, 4.695, 6.698], [4.731, 5.494, 9.301], [2.967, 3.771, 3.753], [9.827, 8.142, 4.114], [7.144, 6.508, 9.178], [0.137, 6.695, 7.233], [0.468, 7.848, 9.564], [5.118, 8.363, 9.121], [4.877, 1.451, 3.434], [3.449, 0.513, 5.361], [8.868, 1.469, 0.682], [4.362, 5.782, 4.195], [5.934, 7.876, 4.429], [5.201, 7.017, 1.734], [8.356, 5.925, 4.084], [7.66, 4.888, 6.784], [6.289, 0.61, 0.385], [9.039, 2.494, 7.92], [3.292, 3.043, 9.319], [8.137, 0.796, 3.091], [0.214, 4.524, 3.08], [8.505, 9.732, 8.452]], "Sc": [[8.539, 3.375, 9.794], [6.659, 6.046, 5.275], [8.526, 7.656, 8.076]], "Si": [[0.019, 8.279, 1.115], [9.967, 1.983, 5.114], [4.876, 1.273, 5.059]], "Y": [[7.913, 9.121, 4.607], [5.163, 8.672, 6.822], [7.197, 2.58, 6.685], [1.712, 8.401, 5.221], [6.558, 2.054, 2.067], [0.039, 4.52, 7.112], [3.07, 2.245, 7.188], [2.839, 0.52, 2.829]]}}, "run_times": ["a learned potential's quench at 7 K/ps in LAMMPS, 4 melts to a run, 4 runs (397 to 402 atoms): 3,207 to 5,267 s each on 4 vCPUs (AMD EPYC, Intel Xeon).", "a learned potential's quench of 6 small cells in LAMMPS (79 atoms): 273 s on 4 vCPUs (AMD EPYC).", "r²SCAN relaxation, 6 runs (79 to 81 atoms): 21 to 65 s each on 16 vCPUs (AMD EPYC, Intel Xeon).", "r²SCAN single point, 6 runs (79 to 81 atoms): 6 to 13 s each on 16 vCPUs (AMD EPYC).", "HSE06 single point, 6 runs (79 to 81 atoms): 13 to 37 s each on 16 vCPUs (AMD EPYC, Intel Xeon)."]}